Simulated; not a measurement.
{"material": "P4/nmm BaHfN₂(001) on F-43m ZnS(110)", "family": "junctions of semiconductors and insulators", "design": {"substrate": "ZnS", "film": "BaHfN2", "fit": 1}, "method": "One abrupt interface between two stoichiometric slabs in vacuum, at 0 K, with the film strained to the substrate. Indices are on the axes of each space group's standard setting. Each crystal was relaxed beforehand in r²SCAN+rVV10 in VASP. The learned potential PET-MAD ranked its faces and endings, and with D3 chose the arrangement, and but for magnetic metals and some other magnets set the film's thinning and inner displacements and each slab's far face, which DFT holds as they are. r²SCAN+rVV10 in our DFT code (PAW, 480 eV, dipole correction) relaxed up to 6 Å on each side of the interface, and the same atoms of each slab alone, for up to three pairs of endings. The values are those of the pair with the highest work of separation less the cost of its two cuts, which is the potential's less what the bare slabs gain in DFT. Band edges are those of the unstrained bulk crystals in HSE06, plus any spin–orbit shift from r²SCAN in VASP, lined up by the atoms' potentials in each slab's middle, and followed to the interface along any field there.", "check_against_measurements": {"summary": "The valence offsets were compared with published measurements on 103 pairs, whatever face was measured, and the conduction offsets on 40, many of them derived from measured gaps. They were 0.91 and 0.93 eV off (root mean square). Half of the valence offsets were within 0.38 eV, but 19 missed by over 1 eV, and the worst by 3.9 eV. Sorted afterwards, those with a face that is said to be made neutral by a partly filled plane, or with a warning of a field, did no better than predicting no change, and those with a gap of over 6 eV were about 1.2 eV off. The work and the dipole are unchecked. About a fifth of the library was added after this comparison: most of its magnets, ordered alloys and semimetals, every crystal of over 24 atoms, and those with Pr, Nd or a noble gas.", "properties": {"valence offset": {"bar": "missed, with a mean error in a change of 0.92 eV, against a bar of 0.35 and 1.76 for predicting no change", "least_change_taken_as_resolved": "0.95 eV"}, "conduction offset": {"bar": "missed, with a mean error in a change of 0.70 eV, against a bar of 0.35 and 1.42 for predicting no change", "least_change_taken_as_resolved": "0.95 eV"}}}, "known_limit": "Our DFT code often warns that a k-mesh, which is shifted off Γ, lacks the crystal's symmetry. For 107 bulk crystals with that warning, the HSE06 gaps were within 0.1 eV of VASP's. Its effect on the slabs is untested.", "warnings": ["Nothing tests how far the two crystals would react in time, or whether this interface could be grown. Other faces, endings or oxygen contents can give very different values."], "caution": "Some of these results are doubtful; see the notes after them.", "substrate": {"formula": "ZnS", "space_group": "F-43m", "lattice_lengths_A": [5.37, 5.37, 5.37], "face": "(110)", "cells_in_the_ending": 1, "outer_planes_before_relaxing": "ZnS, ZnS at 1.9 Å", "on_the_relaxed_bare_face": "each element's outermost atom lies at a depth of 0.0 Å for S and 0.6 Å for Zn", "hse06_gap_eV": 3.4, "r2scan_rvv10_gap_without_spin_orbit_coupling_eV": 2.7, "spin_orbit_coupling_included": true, "bare_ionisation_energy_eV": 6.79, "bare_electron_affinity_eV": 3.39}, "film": {"formula": "BaHfN2", "space_group": "P4/nmm", "lattice_lengths_A": [4.123, 4.123, 8.356], "face": "(001)", "cells_in_the_ending": 1, "outer_planes_before_relaxing": "BaN, Hf at 2.2 Å, N₂ at 2.9 Å", "on_the_relaxed_bare_face": "each element's outermost atom lies at a depth of 0.0 Å for Ba, 0.3 Å for N and 2.3 Å for Hf", "note": "The lattice lengths are the unstrained crystal's, and the bare levels the strained film's.", "hse06_gap_eV": 2.14, "r2scan_rvv10_gap_without_spin_orbit_coupling_eV": 1.6, "spin_orbit_coupling_included": true, "bare_ionisation_energy_eV": 2.49, "bare_electron_affinity_eV": 0.35}, "fit": "6 cells of BaHfN₂(001) on 5 of ZnS(110), with [120] along [1-11], in 102.0 Å² and 244 atoms; the film is strained by +3.0% and −2.9% in the plane and +0.3% along its normal", "values": {"valence_offset_eV": 3.1, "conduction_offset_eV": 1.84, "work_of_separation_J_per_m2": 0.33, "shortest_distance_across_A": 3.24, "interface_dipole_eV": -1.2, "alignment": "staggered (type II), with the lower conduction edge in ZnS and the higher valence edge in BaHfN₂"}, "standard_errors": {"valence_offset_eV": 0.2, "conduction_offset_eV": 0.2, "interface_dipole_eV": 0.2}, "definitions": {"valence_offset_eV": "The film's valence edge less the substrate's.", "conduction_offset_eV": "The film's conduction edge less the substrate's.", "work_of_separation_J_per_m2": "The energy to part the interface into two relaxed slabs, with the film still strained.", "shortest_distance_across_A": "The shortest distance between an atom of the substrate and one of the film.", "interface_dipole_eV": "How far joining raises the film's levels against the substrate's, from where a common vacuum level puts them.", "standard_errors": "Rough allowances for tied endings, a field in a slab, charge in r²SCAN's bands or a semimetal's gap on the k-mesh. They aren't statistical, and leave out the method's own error."}, "search": ["the learned potential PET-MAD, with D3's dispersion, relaxed 32 placings, and has a work of separation of 0.59 J/m² for this one", "ZnS ends, before relaxing and in one cell of its face, in ZnS, ZnS at 1.9 Å", "BaHfN₂ ends, before relaxing and in one cell of its face, in BaN, Hf at 2.2 Å, N₂ at 2.9 Å"], "other_endings": [], "bonding": "shortest distance across 3.24 Å (Ba–S, the film's atom first); contacts within 1.17 times their covalent radii and 0.7 Å of both atoms' shortest: Ba–S 5.9 per nm² at 3.24–3.73 Å, Ba–Zn 2.0 per nm² at 3.79–3.83 Å", "structure": {"cell_A": [[-7.595, 5.37, 0.0], [-3.798, -10.741, 0.0], [0.0, 0.0, 57.6]], "symbols": "Zn S Zn S Zn S Zn S Zn S Zn S Zn S Zn S Zn S Zn S Zn S Zn S Zn S Zn S Zn S Zn S Zn S Zn S Zn S Zn S Zn S Zn S Zn S Zn S Zn S Zn S Zn S Zn S Zn S Zn S Zn S Zn S Zn S Zn S Zn S Zn S Zn S Zn S Zn S Zn S Zn S Zn S Zn S Zn S Zn S Zn S Zn S Zn S Zn S Zn S Ba N Hf N N Hf N Ba Ba N Hf N N Hf N Ba Ba N Hf N N Hf N Ba Ba N Hf N N Hf N Ba Ba N Hf N N Hf N Ba Ba N Hf N N Hf N Ba Ba N Hf N N Hf N Ba Ba N Hf N N Hf N Ba Ba N Hf N N Hf N Ba Ba N Hf N N Hf N Ba Ba N Hf N N Hf N Ba Ba N Hf N N Hf N Ba Ba N Hf N N Hf N Ba Ba N Hf N N Hf N Ba Ba N Hf N N Hf N Ba Ba N Hf N N Hf N Ba Ba N Hf N N Hf N Ba Ba N Hf N N Hf N Ba", "substrate_atoms": 100, "positions_from_the_learned_potential_A": [[-5.7, -2.3, 7.71], [-3.8, -1.25, 7.15], [-7.59, -5.37, 9.09], [-5.7, -4.03, 9.19], [-5.7, -2.67, 11.1], [-7.59, -1.32, 11.05], [-3.8, -0.0, 12.97], [-5.7, -4.03, 12.97], [-5.7, -2.69, 14.87], [-3.8, -1.34, 14.87], [-7.6, -5.37, 16.77], [-5.7, -4.03, 16.77], [-5.7, -2.69, 18.66], [-7.6, -1.34, 18.66], [-7.59, -5.37, 20.52], [-5.69, -4.02, 20.59], [-5.67, -2.68, 22.48], [-7.58, -1.36, 22.41], [-7.57, -4.96, 23.91], [-5.65, -3.91, 24.47], [-5.7, 3.07, 7.71], [-7.6, -6.62, 7.15], [-7.59, -0.0, 9.09], [-5.7, 1.34, 9.19], [-5.7, 2.7, 11.1], [-7.59, 4.05, 11.05], [-7.6, -5.37, 12.97], [-5.7, 1.34, 12.97], [-5.7, 2.69, 14.87], [-7.6, -6.71, 14.87], [-7.6, 0.0, 16.77], [-5.7, 1.34, 16.77], [-5.7, 2.69, 18.66], [-7.6, 4.03, 18.66], [-7.59, 0.02, 20.49], [-5.69, 1.37, 20.61], [-5.71, 2.71, 22.51], [-7.61, 4.05, 22.47], [-7.6, 0.37, 23.83], [-5.73, 1.47, 24.49], [-1.9, -2.3, 7.71], [-7.6, 4.12, 7.15], [-3.8, -5.37, 9.09], [-1.9, -4.03, 9.19], [-1.9, -2.67, 11.1], [-3.8, -1.32, 11.05], [-0.0, -0.0, 12.97], [-1.9, -4.03, 12.97], [-1.9, -2.69, 14.87], [-7.6, 4.03, 14.87], [-3.8, -5.37, 16.77], [-1.9, -4.03, 16.77], [-1.9, -2.69, 18.66], [-3.8, -1.34, 18.66], [-3.8, -5.36, 20.5], [-1.9, -4.01, 20.62], [-1.89, -2.68, 22.53], [-3.79, -1.33, 22.46], [-3.76, -4.94, 23.8], [-1.87, -3.95, 24.53], [-5.7, -7.67, 7.71], [-3.8, -6.62, 7.15], [-3.8, -0.0, 9.09], [-5.7, -9.4, 9.19], [-5.7, -8.05, 11.1], [-7.59, -6.69, 11.05], [-3.8, -5.37, 12.97], [-1.9, 1.34, 12.97], [-5.7, -8.06, 14.87], [-3.8, -6.71, 14.87], [-3.8, 0.0, 16.77], [-1.9, 1.34, 16.77], [-5.7, -8.06, 18.66], [-7.6, -6.71, 18.66], [-3.79, 0.01, 20.51], [-5.7, -9.38, 20.61], [-5.71, -8.07, 22.53], [-7.59, -6.7, 22.48], [-3.84, 0.38, 23.91], [-5.73, -9.32, 24.55], [-9.5, -2.3, 7.71], [-7.6, -1.25, 7.15], [-7.59, 5.37, 9.09], [-9.49, -4.03, 9.19], [-9.49, -2.67, 11.1], [-3.8, -6.69, 11.05], [-7.6, -0.0, 12.97], [-9.49, -4.03, 12.97], [-9.49, -2.69, 14.87], [-7.6, -1.34, 14.87], [0.0, 0.0, 16.77], [-9.49, -4.03, 16.77], [-9.49, -2.69, 18.66], [-3.8, -6.71, 18.66], [-3.81, -10.73, 20.51], [-9.49, -4.03, 20.6], [-9.49, -2.67, 22.47], [-3.81, -6.72, 22.45], [-3.8, -10.33, 23.92], [-9.48, -3.89, 24.47], [-8.45, -1.43, 50.45], [-9.41, -4.12, 50.11], [-9.41, -4.12, 48.14], [-7.51, -3.22, 47.51], [-2.76, -7.7, 47.34], [-8.46, -1.43, 46.71], [-8.46, -1.43, 44.74], [-9.41, -4.11, 44.51], [-8.46, -1.43, 41.97], [-9.41, -4.12, 41.75], [-9.41, -4.11, 39.77], [-7.51, -3.22, 39.12], [-2.76, -7.69, 38.98], [-8.46, -1.43, 38.33], [-8.46, -1.43, 36.35], [-9.41, -4.11, 36.13], [-8.46, -1.43, 33.59], [-9.41, -4.12, 33.37], [-9.4, -4.11, 31.38], [-7.51, -3.23, 30.75], [-2.75, -7.7, 30.61], [-8.44, -1.42, 29.95], [-8.5, -1.37, 27.99], [-9.32, -4.19, 27.66], [-6.55, 3.94, 50.45], [-7.51, 1.25, 50.11], [-7.51, 1.25, 48.14], [-5.61, 2.15, 47.51], [-0.86, -2.33, 47.34], [-6.56, 3.94, 46.71], [-6.56, 3.94, 44.74], [-7.51, 1.26, 44.51], [-6.56, 3.94, 41.97], [-7.51, 1.26, 41.75], [-7.51, 1.26, 39.77], [-5.61, 2.15, 39.12], [-0.86, -2.32, 38.98], [-6.56, 3.94, 38.33], [-6.56, 3.94, 36.35], [-7.51, 1.26, 36.13], [-6.56, 3.94, 33.59], [-7.51, 1.26, 33.37], [-7.5, 1.25, 31.38], [-5.61, 2.14, 30.75], [-0.86, -2.33, 30.62], [-6.56, 3.94, 29.95], [-6.66, 3.96, 27.99], [-7.31, 1.26, 27.53], [-4.66, -8.59, 50.45], [-1.81, -0.54, 50.11], [-1.81, -0.54, 48.14], [-3.71, -10.38, 47.51], [-2.76, 1.25, 47.34], [-4.66, -8.59, 46.71], [-4.66, -8.59, 44.74], [-1.81, -0.53, 44.51], [-4.66, -8.59, 41.97], [-1.81, -0.53, 41.75], [-1.81, -0.53, 39.77], [-3.71, -10.38, 39.12], [-2.76, 1.26, 38.98], [-4.66, -8.59, 38.33], [-4.66, -8.59, 36.35], [-1.81, -0.53, 36.13], [-4.66, -8.59, 33.59], [-1.81, -0.53, 33.37], [-1.81, -0.54, 31.38], [-3.7, -10.39, 30.78], [-2.76, 1.25, 30.63], [-4.66, -8.59, 29.96], [-4.7, -8.59, 28.02], [-1.73, -0.6, 27.54], [-6.55, -5.01, 50.45], [-7.51, -7.71, 50.11], [-7.51, -7.7, 48.14], [-5.61, -6.8, 47.51], [-8.46, -5.91, 47.34], [-6.56, -5.01, 46.71], [-6.56, -5.01, 44.74], [-7.51, -7.69, 44.51], [-6.56, -5.01, 41.97], [-7.51, -7.7, 41.75], [-7.51, -7.69, 39.77], [-5.61, -6.8, 39.12], [-8.46, -5.9, 38.98], [-6.56, -5.01, 38.33], [-6.56, -5.01, 36.35], [-7.51, -7.69, 36.13], [-6.56, -5.01, 33.59], [-7.51, -7.7, 33.37], [-7.51, -7.7, 31.38], [-5.61, -6.81, 30.79], [-8.46, -5.9, 30.62], [-6.55, -5.03, 29.95], [-6.62, -5.04, 28.0], [-7.25, -7.78, 27.43], [-2.76, -3.22, 50.45], [-3.71, -5.92, 50.11], [-3.71, -5.91, 48.14], [-1.81, -5.01, 47.51], [-4.66, -4.12, 47.34], [-2.76, -3.22, 46.71], [-2.76, -3.22, 44.74], [-3.71, -5.9, 44.51], [-2.76, -3.22, 41.97], [-3.71, -5.91, 41.75], [-3.71, -5.9, 39.77], [-1.81, -5.01, 39.12], [-4.66, -4.11, 38.98], [-2.76, -3.22, 38.33], [-2.76, -3.22, 36.35], [-3.71, -5.9, 36.13], [-2.76, -3.22, 33.59], [-3.71, -5.91, 33.37], [-3.71, -5.91, 31.38], [-1.81, -5.02, 30.78], [-4.66, -4.12, 30.63], [-2.77, -3.22, 29.96], [-2.86, -3.23, 28.02], [-3.46, -5.91, 27.52], [-4.66, 0.36, 50.45], [-5.61, -2.33, 50.11], [-5.61, -2.33, 48.14], [-3.71, -1.43, 47.51], [-6.56, -0.54, 47.34], [-4.66, 0.36, 46.71], [-4.66, 0.36, 44.74], [-5.61, -2.32, 44.51], [-4.66, 0.36, 41.97], [-5.61, -2.32, 41.75], [-5.61, -2.32, 39.77], [-3.71, -1.43, 39.12], [-6.56, -0.53, 38.98], [-4.66, 0.36, 38.33], [-4.66, 0.36, 36.35], [-5.61, -2.32, 36.13], [-4.66, 0.36, 33.59], [-5.61, -2.32, 33.37], [-5.61, -2.33, 31.38], [-3.71, -1.44, 30.79], [-6.55, -0.53, 30.61], [-4.63, 0.35, 29.94], [-4.62, 0.34, 28.0], [-5.51, -2.45, 27.52]], "relaxed_positions_A": [[-5.7, -2.3, 7.71], [-3.8, -1.25, 7.15], [-7.59, -5.37, 9.09], [-5.7, -4.03, 9.19], [-5.7, -2.67, 11.1], [-7.59, -1.32, 11.05], [-3.8, 0.0, 12.97], [-5.7, -4.03, 12.97], [-5.7, -2.69, 14.87], [-3.8, -1.34, 14.87], [-7.6, -5.37, 16.77], [-5.7, -4.03, 16.77], [-5.7, -2.69, 18.66], [-7.6, -1.34, 18.66], [-7.59, -5.38, 20.57], [-5.7, -4.02, 20.58], [-5.67, -2.68, 22.51], [-7.58, -1.36, 22.4], [-7.55, -5.03, 24.1], [-5.64, -3.89, 24.48], [-5.7, 3.07, 7.71], [-7.6, -6.62, 7.15], [-7.59, -0.0, 9.09], [-5.7, 1.34, 9.19], [-5.7, 2.7, 11.1], [-7.59, 4.05, 11.05], [-7.6, -5.37, 12.97], [-5.7, 1.34, 12.97], [-5.7, 2.69, 14.87], [-7.6, -6.71, 14.87], [-7.6, 0.0, 16.77], [-5.7, 1.34, 16.77], [-5.7, 2.69, 18.66], [-7.6, 4.03, 18.66], [-7.59, 0.03, 20.52], [-5.69, 1.38, 20.6], [-5.71, 2.7, 22.56], [-7.6, 4.06, 22.48], [-7.62, 0.31, 23.91], [-5.75, 1.44, 24.5], [-1.9, -2.3, 7.71], [-7.6, 4.12, 7.15], [-3.8, -5.37, 9.09], [-1.9, -4.03, 9.19], [-1.9, -2.67, 11.1], [-3.8, -1.32, 11.05], [0.0, 0.0, 12.97], [-1.9, -4.03, 12.97], [-1.9, -2.69, 14.87], [-7.6, 4.03, 14.87], [-3.8, -5.37, 16.77], [-1.9, -4.03, 16.77], [-1.9, -2.69, 18.66], [-3.8, -1.34, 18.66], [-3.8, -5.36, 20.53], [-1.9, -4.0, 20.6], [-1.89, -2.68, 22.56], [-3.79, -1.32, 22.48], [-3.76, -4.96, 23.87], [-1.87, -3.93, 24.52], [-5.7, -7.67, 7.71], [-3.8, -6.62, 7.15], [-3.8, -0.0, 9.09], [-5.7, -9.4, 9.19], [-5.7, -8.05, 11.1], [-7.59, -6.69, 11.05], [-3.8, -5.37, 12.97], [-1.9, 1.34, 12.97], [-5.7, -8.06, 14.87], [-3.8, -6.71, 14.87], [-3.8, 0.0, 16.77], [-1.9, 1.34, 16.77], [-5.7, -8.06, 18.66], [-7.6, -6.71, 18.66], [-3.8, 0.02, 20.55], [-5.7, -9.37, 20.6], [-5.72, -8.09, 22.58], [-7.59, -6.7, 22.52], [-3.85, 0.31, 24.09], [-5.73, -9.33, 24.55], [-9.5, -2.3, 7.71], [-7.6, -1.25, 7.15], [-7.59, 5.37, 9.09], [-9.49, -4.03, 9.19], [-9.49, -2.67, 11.1], [-3.8, -6.69, 11.05], [-7.6, 0.0, 12.97], [-9.49, -4.03, 12.97], [-9.49, -2.69, 14.87], [-7.6, -1.34, 14.87], [0.0, 0.0, 16.77], [-9.49, -4.03, 16.77], [-9.49, -2.69, 18.66], [-3.8, -6.71, 18.66], [-3.81, -10.73, 20.54], [-9.49, -4.02, 20.57], [-9.49, -2.68, 22.49], [-3.81, -6.73, 22.45], [-3.79, -10.41, 24.05], [-9.48, -3.9, 24.46], [-8.45, -1.44, 50.38], [-9.41, -4.13, 50.04], [-9.41, -4.12, 48.08], [-7.51, -3.23, 47.44], [-2.76, -7.7, 47.27], [-8.46, -1.44, 46.65], [-8.46, -1.44, 44.67], [-9.41, -4.12, 44.44], [-8.46, -1.43, 41.9], [-9.4, -4.12, 41.68], [-9.41, -4.12, 39.7], [-7.51, -3.23, 39.06], [-2.76, -7.7, 38.91], [-8.46, -1.44, 38.27], [-8.46, -1.44, 36.29], [-9.41, -4.12, 36.06], [-8.46, -1.43, 33.52], [-9.4, -4.12, 33.3], [-9.4, -4.12, 31.32], [-7.5, -3.23, 30.66], [-2.75, -7.69, 30.54], [-8.44, -1.42, 29.89], [-8.48, -1.37, 27.93], [-9.35, -4.17, 27.68], [-6.55, 3.93, 50.38], [-7.51, 1.24, 50.04], [-7.51, 1.25, 48.08], [-5.61, 2.14, 47.44], [-0.86, -2.33, 47.27], [-6.56, 3.93, 46.65], [-6.56, 3.93, 44.67], [-7.51, 1.25, 44.44], [-6.56, 3.94, 41.9], [-7.51, 1.25, 41.68], [-7.51, 1.25, 39.7], [-5.61, 2.14, 39.06], [-0.86, -2.33, 38.91], [-6.56, 3.93, 38.27], [-6.56, 3.93, 36.29], [-7.51, 1.25, 36.06], [-6.56, 3.94, 33.52], [-7.51, 1.25, 33.3], [-7.5, 1.25, 31.32], [-5.61, 2.14, 30.67], [-0.86, -2.33, 30.55], [-6.56, 3.93, 29.89], [-6.67, 3.97, 27.93], [-7.32, 1.26, 27.56], [-4.65, -8.6, 50.38], [-1.81, -0.55, 50.04], [-1.81, -0.54, 48.08], [-3.71, -10.39, 47.44], [-2.76, 1.25, 47.27], [-4.66, -8.6, 46.65], [-4.66, -8.6, 44.67], [-1.81, -0.54, 44.44], [-4.66, -8.6, 41.9], [-1.81, -0.54, 41.68], [-1.81, -0.54, 39.7], [-3.71, -10.39, 39.06], [-2.76, 1.25, 38.91], [-4.66, -8.6, 38.27], [-4.66, -8.6, 36.29], [-1.81, -0.54, 36.06], [-4.66, -8.6, 33.52], [-1.81, -0.54, 33.3], [-1.81, -0.54, 31.32], [-3.7, -10.39, 30.7], [-2.76, 1.25, 30.54], [-4.65, -8.59, 29.91], [-4.67, -8.56, 27.96], [-1.74, -0.62, 27.61], [-6.55, -5.02, 50.38], [-7.51, -7.71, 50.04], [-7.51, -7.7, 48.08], [-5.61, -6.81, 47.44], [-8.46, -5.91, 47.27], [-6.56, -5.02, 46.65], [-6.56, -5.02, 44.67], [-7.51, -7.7, 44.44], [-6.56, -5.01, 41.9], [-7.51, -7.7, 41.68], [-7.51, -7.7, 39.7], [-5.61, -6.81, 39.06], [-8.46, -5.91, 38.91], [-6.56, -5.02, 38.27], [-6.56, -5.02, 36.29], [-7.51, -7.7, 36.06], [-6.56, -5.01, 33.52], [-7.51, -7.7, 33.3], [-7.51, -7.7, 31.32], [-5.61, -6.81, 30.72], [-8.46, -5.91, 30.55], [-6.56, -5.04, 29.88], [-6.64, -5.06, 27.91], [-7.25, -7.79, 27.48], [-2.76, -3.23, 50.38], [-3.71, -5.92, 50.04], [-3.71, -5.91, 48.08], [-1.81, -5.02, 47.44], [-4.66, -4.12, 47.27], [-2.76, -3.23, 46.65], [-2.76, -3.23, 44.67], [-3.71, -5.91, 44.44], [-2.76, -3.22, 41.9], [-3.71, -5.91, 41.68], [-3.71, -5.91, 39.7], [-1.81, -5.02, 39.06], [-4.66, -4.12, 38.91], [-2.76, -3.23, 38.27], [-2.76, -3.23, 36.29], [-3.71, -5.91, 36.06], [-2.76, -3.22, 33.52], [-3.71, -5.91, 33.3], [-3.71, -5.91, 31.32], [-1.81, -5.02, 30.71], [-4.67, -4.13, 30.54], [-2.76, -3.23, 29.91], [-2.84, -3.21, 27.96], [-3.48, -5.93, 27.57], [-4.65, 0.35, 50.38], [-5.61, -2.34, 50.04], [-5.61, -2.33, 48.08], [-3.71, -1.44, 47.44], [-6.56, -0.54, 47.27], [-4.66, 0.35, 46.65], [-4.66, 0.35, 44.67], [-5.61, -2.33, 44.44], [-4.66, 0.36, 41.9], [-5.61, -2.33, 41.68], [-5.61, -2.33, 39.7], [-3.71, -1.44, 39.06], [-6.56, -0.54, 38.91], [-4.66, 0.35, 38.27], [-4.66, 0.35, 36.29], [-5.61, -2.33, 36.06], [-4.66, 0.36, 33.52], [-5.61, -2.33, 33.3], [-5.61, -2.34, 31.32], [-3.71, -1.44, 30.71], [-6.55, -0.54, 30.54], [-4.64, 0.35, 29.88], [-4.63, 0.33, 27.91], [-5.52, -2.42, 27.57]], "largest_force_eV_per_A": 0.062}, "notes_on_the_results": {"warnings": ["In r²SCAN's narrower gaps the two crystals' bands overlap, so charge that passes between them may make the offsets too small."]}, "run_times": ["structure search with the learned potential PET-MAD and D3 (244 atoms): 489 s on 16 vCPUs (AMD EPYC).", "r²SCAN+rVV10 potentials and edges of a bulk crystal in our DFT code, 2 runs (2 to 8 atoms): 4 to 6 s each on 16 vCPUs (AMD EPYC).", "HSE06 band edges of a bulk crystal in our DFT code, 2 runs (2 to 8 atoms): 8 to 9 s each on 16 vCPUs (Intel Xeon).", "r²SCAN+rVV10 relaxation of a slab in our DFT code, 3 runs (100 to 244 atoms): 84 to 2,732 s each on 16 vCPUs (Intel Xeon).", "r²SCAN+rVV10 single point of a slab in our DFT code (244 atoms): 448 s on 60 vCPUs (AMD EPYC).", "r²SCAN+rVV10 single point of a slab in our DFT code, 2 runs (100 to 144 atoms): 97 to 192 s each on 16 vCPUs (AMD EPYC, Intel Xeon)."]}